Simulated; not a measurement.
{"film": "amorphous In–Zn oxide (In:Zn = 1:3)", "defect": "one added Cl", "series": "Added Cl atoms in amorphous In–Zn oxide (In:Zn = 1:3), from site to site", "method": "Plane-wave PAW DFT in our DFT code, at the one k-point (¼, ¼, ¼) and at the film's own fixed lattice. r²SCAN found the structures, with the middle of a smooth cutoff at 330 eV in the searches and then at 540 eV. HSE06, DD-PBE0 and HISS are single points at those structures, at 510 eV. DD-PBE0 has 1/ε∞ = 0.252 of exact exchange, by the film's calculated ε∞, and HISS is a double range-separated hybrid. An even number of electrons was relaxed without spin, and then tested for a lower magnetic state in r²SCAN, but not in the hybrids. \"HSE06, relaxed\" is no single point, but has each structure converged again in HSE06. At each charge DFT relaxed starting structures about the site. Where a first round of those gave a form of the wanted sort, with an even number of electrons, a learned potential proposed more. The lowest form of that sort was taken, which needn't be the lowest in the cell. Where hops were searched, it then settled, step by step, into any lower minimum that it reaches with its charge kept, either over less than 0.2 eV or, if that minimum is no hop away, by a way no higher than its lowest hop. The film wasn't annealed about it. Only the ion Cl⁻ was searched, between the film's atoms or in the place of an O that it pushes out. The first starts lay within about 3.5 Å of the chosen O, and were followed wherever they relaxed to. A hop moves the defect by over 1.5 Å, or changes which anions are bonded to each other. It keeps its charge all the way, and in r²SCAN has a barrier back of at least 0.15 eV. Ways on which the charge leaves for a band weren't aimed at, and don't count. A move of under 2.5 Å counts only if the ion both loses a metal and gains one. Changing places with an O was hardly searched. A hop may only cross the void that it's in, and leaving that can take several times as much, so the lowest doesn't show how mobile it is. A hop's barrier is r²SCAN's highest saddle over the start, with no zero-point energy or correction for images. Where it has several, those within 0.1 eV of that one were tested too, and some lower ones, as where its prefactor is large. Its rate adds the waiting time over any of them that lengthens the wait by a quarter or more in some method. An untested one may still be the slowest. A rate is along that one way, and counts no time in any minimum but the start. A hop's end may fall further. A single hop may be undone, so these aren't the activation energies of diffusion. Climbing-image nudged elastic bands (NEBs) ran towards the likeliest neighbouring minima. A saddle was sought at each hump, and any that converged was relaxed down both sides, until saddles, or NEBs with no hump, joined the two ends, or a few rounds had run. The lowest hops found are given, with each sort of end in turn. Rates are from harmonic transition-state theory with quantum modes and no thermal expansion, times Skodje and Truhlar's tunnelling factor for a parabolic barrier. A prefactor is one saddle's rate divided by exp(−barrier/kT), so it includes the zero-point energy, which the barrier leaves out. Every method's rate has r²SCAN's prefactor, in which any other mode within 15 cm⁻¹ of zero counts as 15. The modes are the whole cell's, at the lower cutoff. Structures and charges are r²SCAN's. A way that was still unjoined after a few rounds of NEBs was dropped, unless those put it under every joined hop, in which case more were run. In, Ga and Zn count as bonded to O, F or N within 2.65, 2.35 and 2.5 Å, and to Cl within 0.35 more. Two anions are bonded within 2.1 Å, or 2.3 with Cl. A metal's count of O leaves out an added O₂. Its bond to O is broken or made if it passes that length by 0.15 Å on both sides.", "film's_making": "The film is modelled by 7 cubic, periodic and stoichiometric cells of 153 atoms, with no surface and no hydrogen of their own. A learned potential cooled each from a melt, at 30 K/ps from 1,900 to 700 K, at no pressure. Most compositions were cooled more slowly, but those like this one then tend to crystallise. 3 more of this film's cells were dropped for beginning to crystallise. r²SCAN relaxed the cells to zero pressure, though a cube keeps a shear stress of about 1 GPa, and aged them: it put a vacancy (neutral, and +2) or a proton at each O, or a hydride beside each metal atom, relaxed, undid that and relaxed again, and kept any form that was over 0.04 eV lower with no O–O or metal–metal bond. A wider search can still find lower ones. A sputtered or ALD film isn't made so, and its structure may differ.", "known_errors": "At 14 sites of seven such defects in two compositions, r²SCAN's search was repeated with about twice the starts and paths. Two, of F and Cl in an O's place, found lower starts and hadn't ended. Of the others' 14 lowest barriers, eight stayed within 0.05 eV, and six fell, by 3 to 23%, so a lower hop is often missed. Converged again in cells four times as large, in r²SCAN at the lower cutoff, 13 barriers moved by 0.06 eV (root mean square; 4% of their mean), and one of them by about 20%. Another, which moves 26 atoms, didn't converge there. At the same structures, 94 r²SCAN barriers, none of them O₂'s, differed in VASP by 0.05 eV (root mean square; 4% of their mean), and the oxide ion's by 9%. Against the RPA at the same structures, 131 barriers of F, Cl, N₂ and the oxide ion differed by 8% in r²SCAN, 4% in HSE06, 5% in DD-PBE0 and 14% in HISS (root mean squares, over their mean of 1.3 eV). These defects' prefactors weren't tested, and nor was the harmonic approximation.", "lab_check": "We know of no measured barrier or rate that is surely this defect's, so these values are unchecked.", "cell": {"atoms": "In18 Zn54 O81", "side_Å": 12.4, "film's_density_g/cm³": 6.03}, "site": "cell 5, site 138, an O that was chosen at random, apart from its cell's others", "charges": [{"charge": "−1", "start": {"it_is": "a chloride ion", "its_anions": [{"atom": "Cl", "its_metals_(and_how_many_O_each_has)": "Zn at 2.49 Å (4 O), In at 2.83 Å (4 O)", "Bader_charge_e": -0.71}]}, "search": "21 relaxations at neighbouring places, 24 NEBs and 27 saddles, some of which may be the same", "hops": [{"hop": "Cl moves to another place", "its_move_Å": 3.16, "its_metals": {"kept": "Zn", "lost": "In", "gained": "Zn2"}, "saddles_on_the_way": 1, "film's_change": {"furthest_move": "Cl by 3.16 Å", "move_over_0.5_Å": "1 Cl, 8 O and 3 Zn", "bonds_broken": "1 In–O and 7 Zn–O", "bonds_made": "1 In–O and 8 Zn–O"}, "saddle": {"its_unstable_mode_moves_most": "Cl", "its_anions": [{"atom": "Cl", "its_metals_(and_how_many_O_each_has)": "Zn at 2.27 Å (4 O), Zn at 2.80 Å (4 O), In at 2.89 Å (5 O)", "Bader_charge_e": -0.69}], "atoms_within_3.5_Å_of_the_moving_Cl_xyz": "Cl 0.00 0.00 0.00; Zn -1.71 0.26 -1.47; O 2.04 -0.51 1.61; Zn 1.23 1.11 2.26; In 0.57 -2.32 -1.62; O -0.73 -1.00 -2.67; Zn 2.93 -0.26 -0.09; O -2.81 -1.15 -0.09; Zn -2.03 -1.54 1.69; Zn 1.27 -2.23 1.75; O -0.52 1.86 2.46; O -2.49 1.81 -0.61; O 2.51 -1.50 -1.54; Zn -2.03 2.37 1.30; O 0.66 -3.38 0.25", "imaginary_wavenumber_cm⁻¹": 63}, "end": {"it_is": "a chloride ion", "its_anions": [{"atom": "Cl", "its_metals_(and_how_many_O_each_has)": "Zn at 2.35 Å (3 O), Zn at 2.42 Å (3 O), Zn at 2.78 Å (4 O)", "Bader_charge_e": -0.68}]}, "end_over_the_start_eV": {"r²SCAN": 0.72, "HSE06": 0.66, "DD-PBE0": 0.66, "HISS": 0.64, "HSE06, relaxed": 0.66}, "barrier_eV": {"r²SCAN": 1.02, "HSE06": 0.95, "DD-PBE0": 0.96, "HISS": 0.95, "HSE06, relaxed": 0.95}, "barrier's_range_across_methods": {"eV": 0.08, "percent_of_their_mean": 8}, "zero-point_change_eV": 0.03, "rates": {"100 °C": {"prefactor_THz": 0.96, "log10_of_the_rate_per_second": {"r²SCAN": -1.8, "HSE06": -0.8, "DD-PBE0": -0.9, "HISS": -0.8, "HSE06, relaxed": -0.8}, "range_in_decades": 1.0}, "250 °C": {"prefactor_THz": 1.1, "log10_of_the_rate_per_second": {"r²SCAN": 2.2, "HSE06": 2.9, "DD-PBE0": 2.8, "HISS": 2.9, "HSE06, relaxed": 2.9}, "range_in_decades": 0.7}, "400 °C": {"prefactor_THz": 1.2, "log10_of_the_rate_per_second": {"r²SCAN": 4.4, "HSE06": 5.0, "DD-PBE0": 4.9, "HISS": 5.0, "HSE06, relaxed": 5.0}, "range_in_decades": 0.6}}}, {"hop": "Cl moves to another place", "its_move_Å": 1.99, "its_metals": {"kept": "In", "lost": "Zn", "gained": "Zn2"}, "saddles_on_the_way": 3, "film's_change": {"furthest_move": "O by 2.27 Å", "move_over_0.5_Å": "4 O, 1 Cl and 3 Zn", "bonds_broken": "6 Zn–O", "bonds_made": "8 Zn–O"}, "saddle": {"its_unstable_mode_moves_most": "O", "its_anions": [{"atom": "Cl", "its_metals_(and_how_many_O_each_has)": "Zn at 2.57 Å (3 O), In at 2.69 Å (4 O)", "Bader_charge_e": -0.69}], "moving_O's_metals": "Zn at 1.80 Å (3 O), Zn at 1.82 Å (4 O), Zn at 2.05 Å (5 O), Zn at 2.36 Å (5 O)", "atoms_within_3.5_Å_of_the_moving_O_xyz": "O 0.00 0.00 0.00; Zn 1.66 -0.21 0.65; Zn -1.74 0.50 -0.13; Zn 0.73 1.11 -1.56; Zn -0.61 -2.17 -0.69; O 1.29 -1.94 -1.32; O -1.35 1.69 -1.69; O -2.01 -1.16 -1.53; O 2.58 0.73 -0.81; Cl -0.89 1.01 2.68; Zn -1.59 0.14 -2.88; O 0.39 0.17 -3.36; O -1.57 -2.89 1.03; O 2.72 -1.02 1.92", "imaginary_wavenumber_cm⁻¹": 89}, "end": {"it_is": "a chloride ion", "its_anions": [{"atom": "Cl", "its_metals_(and_how_many_O_each_has)": "Zn at 2.51 Å (4 O), Zn at 2.64 Å (3 O), In at 2.71 Å (4 O)", "Bader_charge_e": -0.7}]}, "end_over_the_start_eV": {"r²SCAN": 0.36, "HSE06": 0.43, "DD-PBE0": 0.43, "HISS": 0.48}, "barrier_eV": {"r²SCAN": 1.2, "HSE06": 1.32, "DD-PBE0": 1.32, "HISS": 1.43, "HSE06, relaxed": 1.31}, "barrier's_range_across_methods": {"eV": 0.23, "percent_of_their_mean": 17}, "zero-point_change_eV": -0.05, "rates": {"100 °C": {"prefactor_THz": 560.0, "log10_of_the_rate_per_second": {"r²SCAN": -1.5, "HSE06": -3.1, "DD-PBE0": -3.1, "HISS": -4.6, "HSE06, relaxed": -3.0}, "range_in_decades": 3.1}, "250 °C": {"prefactor_THz": 540.0, "log10_of_the_rate_per_second": {"r²SCAN": 3.1, "HSE06": 2.0, "DD-PBE0": 2.0, "HISS": 0.9, "HSE06, relaxed": 2.1}, "range_in_decades": 2.2}, "400 °C": {"prefactor_THz": 530.0, "log10_of_the_rate_per_second": {"r²SCAN": 5.7, "HSE06": 4.9, "DD-PBE0": 4.8, "HISS": 4.0, "HSE06, relaxed": 4.9}, "range_in_decades": 1.7}}, "notes": ["At the end, relaxing in HSE06 led to another structure, with a move of 1.9 Å, so that has no value."]}], "barriers_of_the_other_hops_that_were_found,_in_r²SCAN_at_the_lower_cutoff_eV": [1.76, 2.62, 3.15]}], "note_on_the_runs": "A run of rough relaxations has up to four, with the time of all and the steps of the longest.", "run_times": ["rough r²SCAN relaxations of a search, in our DFT code, 6 runs (154 atoms): 113 to 816 s each on 4 vCPUs (AMD EPYC, Intel Xeon).", "rough r²SCAN bands, with their saddles and descents, in our DFT code, 24 runs (154 atoms): 160 to 6,966 s each on 4 vCPUs (AMD EPYC, Intel Xeon).", "r²SCAN saddle search and single point, in our DFT code, 2 runs (154 atoms): 167 to 231 s each on 8 vCPUs (AMD EPYC).", "single points in HSE06, DD-PBE0, HISS, with the search for lower states, in our DFT code, 4 runs (154 atoms): 37 to 51 s each on one H100.", "HSE06 saddle search and single point, in our DFT code, 2 runs (154 atoms): 27 to 32 s each on one H100.", "r²SCAN relaxation and single point, in our DFT code, 2 runs (154 atoms): 134 to 155 s each on 8 vCPUs (AMD EPYC).", "HSE06 relaxation and single point, in our DFT code, 2 runs (154 atoms): 20 to 24 s each on one H100.", "the whole cell's rough r²SCAN force constants, by finite differences, in our DFT code, 3 runs (154 atoms): 156 to 162 s each on one H100."]}